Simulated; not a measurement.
{"material": "Pca2₁ PtGeSe(010) on P4/nmm BiOBr(001)", "family": "junctions of semiconductors and insulators", "design": {"substrate": "BiOBr", "film": "PtGeSe", "fit": 1}, "method": "One abrupt interface between two stoichiometric slabs in vacuum, at 0 K, with the film strained to the substrate. Indices are on the axes of each space group's standard setting. Each crystal was relaxed beforehand in r²SCAN+rVV10 in VASP. The learned potential PET-MAD ranked its faces and endings, and with D3 chose the arrangement, and but for magnetic metals and some other magnets set the film's thinning and inner displacements and each slab's far face, which DFT holds as they are. r²SCAN+rVV10 in our DFT code (PAW, 480 eV, dipole correction) relaxed up to 6 Å on each side of the interface, and the same atoms of each slab alone, for up to three pairs of endings. The values are those of the pair with the highest work of separation less the cost of its two cuts, which is the potential's less what the bare slabs gain in DFT. Band edges are those of the unstrained bulk crystals in HSE06, plus any spin–orbit shift, lined up by the atoms' potentials in each slab's middle, and followed to the interface along any field there. The spin–orbit shifts of BiOBr are HSE06's own, on that build. They're how far the whole zone's edges move, against the mean potential, when the coupling is turned on. The spin–orbit shifts of PtGeSe are from r²SCAN in VASP.", "check_against_measurements": {"summary": "The valence offsets were compared with published measurements on 103 pairs, whatever face was measured, and the conduction offsets on 40, many of them derived from measured gaps. They were 0.91 and 0.93 eV off (root mean square). Half of the valence offsets were within 0.38 eV, but 19 missed by over 1 eV, and the worst by 3.9 eV. Sorted afterwards, those with a face that is said to be made neutral by a partly filled plane, or with a warning of a field, did no better than predicting no change, and those with a gap of over 6 eV were about 1.2 eV off. The work and the dipole are unchecked. About a fifth of the library was added after this comparison: most of its magnets, ordered alloys and semimetals, every crystal of over 24 atoms, and those with Pr, Nd or a noble gas.", "properties": {"valence offset": {"bar": "missed, with a mean error in a change of 0.92 eV, against a bar of 0.35 and 1.76 for predicting no change", "least_change_taken_as_resolved": "0.95 eV"}, "conduction offset": {"bar": "missed, with a mean error in a change of 0.70 eV, against a bar of 0.35 and 1.42 for predicting no change", "least_change_taken_as_resolved": "0.95 eV"}}}, "warnings": ["Nothing tests how far the two crystals would react in time, or whether this interface could be grown. Other faces, endings or oxygen contents can give very different values."], "caution": "Some of these results are doubtful; see the notes after them.", "substrate": {"formula": "BiOBr", "space_group": "P4/nmm", "lattice_lengths_A": [3.926, 3.926, 8.146], "face": "(001)", "cells_in_the_ending": 1, "outer_planes_before_relaxing": "Br, Bi at 1.5 Å, O₂ at 2.8 Å", "on_the_relaxed_bare_face": "each element's outermost atom lies at a depth of 0.0 Å for Br, 1.6 Å for Bi and 2.8 Å for O", "hse06_gap_eV": 2.68, "r2scan_rvv10_gap_without_spin_orbit_coupling_eV": 2.52, "spin_orbit_coupling_included": true, "bare_ionisation_energy_eV": 7.82, "bare_electron_affinity_eV": 5.14}, "film": {"formula": "PtGeSe", "space_group": "Pca2_1", "lattice_lengths_A": [6.037, 6.093, 6.01], "face": "(010)", "cells_in_the_ending": 1, "outer_planes_before_relaxing": "Se₂, Pt₂ at 0.8 Å, Ge₂ at 1.5 Å, Ge₂ at 3.0 Å", "on_the_relaxed_bare_face": "each element's outermost atom lies at a depth of 0.0 Å for Se, 0.8 Å for Pt and 1.3 Å for Ge", "note": "The lattice lengths are the unstrained crystal's, and the bare levels the strained film's.", "hse06_gap_eV": 0.87, "r2scan_rvv10_gap_without_spin_orbit_coupling_eV": 0.67, "spin_orbit_coupling_included": true, "bare_ionisation_energy_eV": 5.85, "bare_electron_affinity_eV": 4.97}, "fit": "2 cells of PtGeSe(010) on 5 of BiOBr(001), with [10-1] along [120], in 77.1 Å² and 186 atoms; the film is strained by +3.3% and +2.8% in the plane and −1.7% along its normal", "values": {"valence_offset_eV": 2.1, "conduction_offset_eV": 0.29, "work_of_separation_J_per_m2": 0.25, "shortest_distance_across_A": 3.43, "interface_dipole_eV": 0.12, "alignment": "staggered (type II), with the lower conduction edge in BiOBr and the higher valence edge in PtGeSe"}, "standard_errors": {}, "definitions": {"valence_offset_eV": "The film's valence edge less the substrate's.", "conduction_offset_eV": "The film's conduction edge less the substrate's.", "work_of_separation_J_per_m2": "The energy to part the interface into two relaxed slabs, with the film still strained.", "shortest_distance_across_A": "The shortest distance between an atom of the substrate and one of the film.", "interface_dipole_eV": "How far joining raises the film's levels against the substrate's, from where a common vacuum level puts them."}, "search": ["the learned potential PET-MAD, with D3's dispersion, relaxed 32 placings, and has a work of separation of 0.26 J/m² for this one", "BiOBr ends, before relaxing and in one cell of its face, in Br, Bi at 1.5 Å, O₂ at 2.8 Å", "PtGeSe ends, before relaxing and in one cell of its face, in Se₂, Pt₂ at 0.8 Å, Ge₂ at 1.5 Å, Ge₂ at 3.0 Å"], "other_endings": [], "bonding": "shortest distance across 3.43 Å (Se–Br, the film's atom first); contacts within 1.17 times their covalent radii and 0.7 Å of both atoms' shortest: none", "structure": {"cell_A": [[3.926, 7.851, 0.0], [-7.851, 3.926, 0.0], [0.0, 0.0, 60.48]], "symbols": "Br Bi O O Bi Br Br Bi O O Bi Br Br Bi O O Bi Br Br Bi O O Bi Br Br Bi O O Bi Br Br Bi O O Bi Br Br Bi O O Bi Br Br Bi O O Bi Br Br Bi O O Bi Br Br Bi O O Bi Br Br Bi O O Bi Br Br Bi O O Bi Br Br Bi O O Bi Br Br Bi O O Bi Br Br Bi O O Bi Br Se Se Pt Pt Ge Ge Ge Ge Pt Pt Se Se Se Se Pt Pt Ge Ge Ge Ge Pt Pt Se Se Se Se Pt Pt Ge Ge Ge Ge Pt Pt Se Se Se Se Pt Pt Ge Ge Ge Ge Pt Pt Se Se Se Se Pt Pt Ge Ge Ge Ge Pt Pt Se Se Se Se Pt Pt Ge Ge Ge Ge Pt Pt Se Se Se Se Pt Pt Ge Ge Ge Ge Pt Pt Se Se Se Se Pt Pt Ge Ge Ge Ge Pt Pt Se Se", "substrate_atoms": 90, "positions_from_the_learned_potential_A": [[-1.97, 3.93, 6.72], [-3.93, 5.89, 8.31], [-3.93, 3.93, 9.55], [-1.97, 5.89, 9.55], [-1.97, 3.93, 10.8], [-3.93, 5.89, 12.34], [-1.96, 3.93, 14.89], [-3.93, 5.89, 16.44], [-3.93, 3.93, 17.69], [-1.96, 5.89, 17.69], [-1.96, 3.93, 18.94], [-3.93, 5.89, 20.49], [-1.96, 3.93, 23.04], [-3.93, 5.9, 24.57], [-3.93, 3.93, 25.82], [-1.97, 5.9, 25.82], [-1.96, 3.91, 27.03], [-4.02, 5.85, 28.69], [-1.97, 7.86, 6.72], [-3.93, 9.81, 8.31], [-3.93, 7.85, 9.55], [-1.97, 9.82, 9.55], [-1.97, 7.85, 10.8], [-3.93, 9.81, 12.34], [-1.96, 7.85, 14.89], [-3.93, 9.81, 16.44], [-3.93, 7.85, 17.69], [-1.96, 9.81, 17.69], [-1.96, 7.85, 18.94], [-3.93, 9.81, 20.49], [-1.96, 7.85, 23.04], [-3.93, 9.81, 24.58], [-3.92, 7.85, 25.84], [-1.96, 9.8, 25.84], [-1.96, 7.85, 27.06], [-3.95, 9.76, 28.71], [-5.89, 3.93, 6.72], [-0.01, 1.96, 8.31], [-0.0, 0.0, 9.55], [-5.89, 5.89, 9.55], [-5.89, 3.93, 10.8], [0.0, 1.96, 12.34], [-5.89, 3.93, 14.89], [0.0, 1.96, 16.44], [0.0, 0.0, 17.69], [-5.89, 5.89, 17.69], [-5.89, 3.93, 18.94], [0.0, 1.96, 20.49], [-5.89, 3.93, 23.04], [0.0, 1.96, 24.56], [-3.91, 11.77, 25.82], [-5.89, 5.88, 25.82], [-5.88, 3.94, 27.05], [-0.02, 1.99, 28.55], [1.96, 3.93, 6.72], [-0.01, 5.89, 8.31], [-0.0, 3.93, 9.55], [1.96, 5.89, 9.55], [1.96, 3.93, 10.8], [0.0, 5.89, 12.34], [-5.89, 7.85, 14.89], [0.0, 5.89, 16.44], [0.0, 3.93, 17.69], [1.96, 5.89, 17.69], [-5.89, 7.85, 18.94], [0.0, 5.89, 20.49], [-5.89, 7.85, 23.04], [-0.0, 5.89, 24.57], [0.0, 3.93, 25.8], [1.97, 5.89, 25.82], [1.96, 3.93, 27.07], [0.04, 5.93, 28.62], [1.96, 7.86, 6.72], [-0.01, 9.81, 8.31], [-0.0, 7.85, 9.55], [-1.97, 1.96, 9.55], [1.96, 7.85, 10.8], [-3.93, 1.96, 12.34], [1.96, 7.85, 14.89], [-3.93, 1.96, 16.44], [0.0, 7.85, 17.69], [-1.96, 1.96, 17.69], [1.96, 7.85, 18.94], [-3.93, 1.96, 20.49], [1.96, 7.85, 23.04], [-0.01, 9.8, 24.57], [0.0, 7.85, 25.82], [-1.96, 1.97, 25.8], [1.96, 7.85, 27.05], [-3.82, 1.97, 28.61], [-2.42, 2.83, 53.76], [-4.9, 5.27, 53.76], [-0.96, 0.87, 52.95], [-4.88, 2.83, 52.96], [-3.44, 10.64, 52.47], [-0.91, 8.21, 52.47], [-1.95, 1.4, 50.79], [-4.42, 3.85, 50.79], [-1.99, 3.82, 50.18], [-5.83, 5.81, 50.18], [-0.03, 0.45, 49.48], [-1.45, 9.79, 49.49], [-2.41, 2.91, 47.79], [-4.94, 5.33, 47.79], [-0.9, 0.88, 47.07], [-4.94, 2.79, 47.07], [-3.44, 10.65, 46.4], [-0.92, 8.21, 46.4], [-1.9, 1.34, 44.86], [-4.42, 3.78, 44.86], [-2.0, 3.77, 44.19], [-5.81, 5.78, 44.19], [-0.04, 0.43, 43.47], [-1.43, 9.78, 43.47], [-2.41, 2.91, 41.8], [-4.94, 5.33, 41.8], [-0.9, 0.88, 41.08], [-4.94, 2.79, 41.08], [-3.44, 10.65, 40.41], [-0.92, 8.21, 40.41], [-1.9, 1.34, 38.87], [-4.42, 3.78, 38.87], [-2.0, 3.77, 38.2], [-5.81, 5.78, 38.19], [-0.04, 0.43, 37.48], [-1.43, 9.78, 37.48], [-2.43, 2.92, 35.78], [-4.94, 5.35, 35.78], [-0.93, 0.91, 35.09], [-4.93, 2.84, 35.09], [-3.43, 10.72, 34.48], [-0.97, 8.27, 34.48], [-1.9, 1.33, 32.8], [-4.41, 3.76, 32.8], [-1.93, 3.8, 32.31], [-5.86, 5.76, 32.31], [0.02, 0.34, 31.56], [-1.46, 9.67, 31.58], [-4.38, 8.72, 53.76], [0.99, 7.23, 53.76], [-2.93, 6.76, 52.95], [1.01, 4.8, 52.96], [-1.48, 4.75, 52.47], [1.06, 2.32, 52.47], [-3.91, 7.29, 50.79], [1.47, 5.81, 50.79], [-3.95, 9.71, 50.18], [0.06, 7.78, 50.18], [-2.0, 6.33, 49.48], [0.52, 3.9, 49.49], [-4.37, 8.8, 47.79], [0.94, 7.3, 47.79], [-2.86, 6.77, 47.07], [0.94, 4.75, 47.07], [-1.48, 4.76, 46.4], [1.04, 2.32, 46.4], [-3.87, 7.23, 44.86], [1.46, 5.74, 44.86], [-3.96, 9.66, 44.19], [0.08, 7.75, 44.19], [-2.0, 6.32, 43.47], [0.54, 3.89, 43.47], [-4.37, 8.8, 41.8], [0.94, 7.3, 41.8], [-2.86, 6.77, 41.08], [0.94, 4.75, 41.08], [-1.48, 4.76, 40.41], [1.04, 2.32, 40.41], [-3.87, 7.23, 38.87], [1.46, 5.74, 38.87], [-3.96, 9.66, 38.2], [0.08, 7.75, 38.19], [-2.0, 6.32, 37.48], [0.54, 3.89, 37.48], [-4.39, 8.81, 35.78], [0.95, 7.31, 35.78], [-2.89, 6.79, 35.09], [0.95, 4.8, 35.09], [-1.47, 4.83, 34.47], [0.99, 2.38, 34.47], [-3.86, 7.21, 32.8], [1.47, 5.72, 32.79], [-3.91, 9.68, 32.32], [0.02, 7.72, 32.32], [-1.94, 6.25, 31.55], [0.54, 3.79, 31.54]], "relaxed_positions_A": [[-1.97, 3.93, 6.72], [-3.93, 5.89, 8.31], [-3.93, 3.93, 9.55], [-1.97, 5.89, 9.55], [-1.97, 3.93, 10.8], [-3.93, 5.89, 12.34], [-1.96, 3.93, 14.89], [-3.93, 5.89, 16.44], [-3.93, 3.93, 17.69], [-1.96, 5.89, 17.69], [-1.96, 3.93, 18.94], [-3.93, 5.89, 20.49], [-1.96, 3.93, 23.04], [-3.92, 5.89, 24.58], [-3.93, 3.93, 25.82], [-1.97, 5.9, 25.82], [-1.96, 3.91, 27.05], [-4.01, 5.87, 28.67], [-1.97, 7.86, 6.72], [-3.93, 9.81, 8.31], [-3.93, 7.85, 9.55], [-1.97, 9.82, 9.55], [-1.97, 7.85, 10.8], [-3.93, 9.81, 12.34], [-1.96, 7.85, 14.89], [-3.93, 9.81, 16.44], [-3.93, 7.85, 17.69], [-1.96, 9.81, 17.69], [-1.96, 7.85, 18.94], [-3.93, 9.81, 20.49], [-1.96, 7.85, 23.04], [-3.92, 9.82, 24.58], [-3.92, 7.85, 25.83], [-1.96, 9.8, 25.83], [-1.96, 7.85, 27.06], [-3.95, 9.76, 28.67], [-5.89, 3.93, 6.72], [-0.01, 1.96, 8.31], [-0.0, 0.0, 9.55], [-5.89, 5.89, 9.55], [-5.89, 3.93, 10.8], [0.0, 1.96, 12.34], [-5.89, 3.93, 14.89], [0.0, 1.96, 16.44], [0.0, 0.0, 17.69], [-5.89, 5.89, 17.69], [-5.89, 3.93, 18.94], [0.0, 1.96, 20.49], [-5.89, 3.93, 23.04], [0.01, 1.97, 24.57], [-3.91, 11.77, 25.81], [-5.88, 5.88, 25.82], [-5.88, 3.94, 27.05], [-0.02, 1.98, 28.54], [1.96, 3.93, 6.72], [-0.01, 5.89, 8.31], [-0.0, 3.93, 9.55], [1.96, 5.89, 9.55], [1.96, 3.93, 10.8], [0.0, 5.89, 12.34], [-5.89, 7.85, 14.89], [0.0, 5.89, 16.44], [0.0, 3.93, 17.69], [1.96, 5.89, 17.69], [-5.89, 7.85, 18.94], [0.0, 5.89, 20.49], [-5.89, 7.85, 23.04], [0.0, 5.89, 24.57], [0.0, 3.93, 25.81], [1.97, 5.88, 25.81], [1.97, 3.94, 27.07], [0.05, 5.92, 28.62], [1.96, 7.86, 6.72], [-0.01, 9.81, 8.31], [-0.0, 7.85, 9.55], [-1.97, 1.96, 9.55], [1.96, 7.85, 10.8], [-3.93, 1.96, 12.34], [1.96, 7.85, 14.89], [-3.93, 1.96, 16.44], [0.0, 7.85, 17.69], [-1.96, 1.96, 17.69], [1.96, 7.85, 18.94], [-3.93, 1.96, 20.49], [1.96, 7.85, 23.04], [-0.0, 9.81, 24.57], [0.0, 7.85, 25.82], [-1.96, 1.97, 25.8], [1.96, 7.85, 27.05], [-3.82, 1.98, 28.59], [-2.44, 2.88, 53.84], [-4.92, 5.32, 53.85], [-0.99, 0.92, 53.04], [-4.91, 2.88, 53.04], [-3.47, 10.68, 52.56], [-0.93, 8.26, 52.56], [-1.97, 1.45, 50.88], [-4.44, 3.9, 50.88], [-2.02, 3.87, 50.26], [-5.86, 5.86, 50.26], [-0.06, 0.49, 49.57], [-1.47, 9.84, 49.57], [-2.44, 2.96, 47.87], [-4.97, 5.38, 47.87], [-0.92, 0.93, 47.15], [-4.97, 2.84, 47.16], [-3.47, 10.7, 46.48], [-0.95, 8.26, 46.48], [-1.93, 1.39, 44.94], [-4.45, 3.83, 44.95], [-2.03, 3.82, 44.27], [-5.83, 5.83, 44.27], [-0.06, 0.48, 43.55], [-1.45, 9.82, 43.56], [-2.44, 2.96, 41.88], [-4.97, 5.38, 41.88], [-0.92, 0.93, 41.16], [-4.97, 2.84, 41.17], [-3.47, 10.7, 40.49], [-0.95, 8.26, 40.49], [-1.93, 1.39, 38.95], [-4.45, 3.83, 38.96], [-2.03, 3.82, 38.28], [-5.83, 5.83, 38.28], [-0.06, 0.48, 37.56], [-1.45, 9.82, 37.56], [-2.45, 2.96, 35.84], [-4.97, 5.4, 35.85], [-0.95, 0.93, 35.14], [-4.95, 2.87, 35.14], [-3.45, 10.76, 34.52], [-1.0, 8.31, 34.52], [-1.9, 1.3, 32.86], [-4.41, 3.73, 32.86], [-1.94, 3.76, 32.38], [-5.86, 5.73, 32.38], [0.04, 0.28, 31.62], [-1.46, 9.6, 31.64], [-4.41, 8.76, 53.84], [0.96, 7.28, 53.85], [-2.95, 6.81, 53.04], [0.98, 4.84, 53.04], [-1.51, 4.8, 52.56], [1.03, 2.37, 52.56], [-3.94, 7.34, 50.88], [1.45, 5.86, 50.88], [-3.98, 9.76, 50.26], [0.03, 7.82, 50.26], [-2.02, 6.38, 49.57], [0.49, 3.95, 49.57], [-4.4, 8.84, 47.87], [0.92, 7.34, 47.87], [-2.89, 6.82, 47.15], [0.92, 4.8, 47.16], [-1.51, 4.81, 46.48], [1.02, 2.37, 46.48], [-3.89, 7.28, 44.94], [1.44, 5.79, 44.95], [-3.99, 9.71, 44.27], [0.06, 7.8, 44.27], [-2.03, 6.37, 43.55], [0.51, 3.93, 43.56], [-4.4, 8.84, 41.88], [0.92, 7.34, 41.88], [-2.89, 6.82, 41.16], [0.92, 4.8, 41.17], [-1.51, 4.81, 40.49], [1.02, 2.37, 40.49], [-3.89, 7.28, 38.95], [1.44, 5.79, 38.96], [-3.99, 9.71, 38.28], [0.06, 7.8, 38.28], [-2.03, 6.37, 37.56], [0.51, 3.93, 37.56], [-4.41, 8.85, 35.85], [0.92, 7.36, 35.85], [-2.91, 6.82, 35.14], [0.94, 4.83, 35.14], [-1.49, 4.88, 34.52], [0.97, 2.42, 34.51], [-3.87, 7.18, 32.86], [1.48, 5.7, 32.86], [-3.91, 9.65, 32.39], [0.03, 7.69, 32.39], [-1.92, 6.18, 31.62], [0.55, 3.73, 31.6]], "largest_force_eV_per_A": 0.034}, "notes_on_the_results": {"warnings": ["The comparison with measurements had no search of the whole zone, and took every spin–orbit shift from r²SCAN, so it doesn't test how the edges of BiOBr are found here."]}, "run_times": ["structure search with the learned potential PET-MAD and D3 (186 atoms): 564 s on 16 vCPUs (AMD EPYC).", "r²SCAN+rVV10 potentials and edges of a bulk crystal in our DFT code, 2 runs (6 to 12 atoms): 6 to 9 s each on 16 vCPUs (AMD EPYC).", "HSE06 band edges of a bulk crystal in our DFT code, 2 runs (6 to 12 atoms): 8 to 22 s each on 16 vCPUs (AMD EPYC).", "r²SCAN+rVV10 relaxation of a slab in our DFT code, 3 runs (90 to 186 atoms): 36 to 599 s each on 16 vCPUs (AMD EPYC).", "r²SCAN+rVV10 single point of a slab in our DFT code (186 atoms): 410 s on 60 vCPUs (Intel Xeon).", "r²SCAN+rVV10 single point of a slab in our DFT code, 2 runs (90 to 96 atoms): 123 to 134 s each on 16 vCPUs (AMD EPYC).", "HSE06 band edges of BiOBr, at listed points and over the zone, in our DFT code (6 atoms): 13 s on 16 vCPUs (AMD EPYC).", "HSE06 band edges of BiOBr over the zone, without and with spin–orbit coupling, each started from r²SCAN, in our DFT code (6 atoms): 175 s on 16 vCPUs (Intel Xeon).", "HSE06 band edges of PtGeSe, at listed points and over the zone, in our DFT code (12 atoms): 42 s on 16 vCPUs (AMD EPYC)."]}